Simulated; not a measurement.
{"material": "R-3c AlF₃(01-12) on Fm-3m RbI(110)", "family": "junctions of semiconductors and insulators", "design": {"substrate": "RbI", "film": "AlF3", "fit": 1}, "method": "One abrupt interface between two stoichiometric slabs in vacuum, at 0 K, with the film strained to the substrate. Indices are on the axes of each space group's standard setting. Each crystal was relaxed beforehand in r²SCAN+rVV10 in VASP. The learned potential PET-MAD ranked its faces and endings, and with D3 chose the arrangement, and but for magnetic metals and some other magnets set the film's thinning and inner displacements and each slab's far face, which DFT holds as they are. r²SCAN+rVV10 in our DFT code (PAW, 480 eV, dipole correction) relaxed up to 6 Å on each side of the interface, and the same atoms of each slab alone, for up to three pairs of endings. The values are those of the pair with the highest work of separation less the cost of its two cuts, which is the potential's less what the bare slabs gain in DFT. Band edges are those of the unstrained bulk crystals in HSE06, plus any spin–orbit shift from r²SCAN in VASP, lined up by the atoms' potentials in each slab's middle, and followed to the interface along any field there.", "check_against_measurements": {"summary": "The valence offsets were compared with published measurements on 103 pairs, whatever face was measured, and the conduction offsets on 40, many of them derived from measured gaps. They were 0.91 and 0.93 eV off (root mean square). Half of the valence offsets were within 0.38 eV, but 19 missed by over 1 eV, and the worst by 3.9 eV. Sorted afterwards, those with a face that is said to be made neutral by a partly filled plane, or with a warning of a field, did no better than predicting no change, and those with a gap of over 6 eV were about 1.2 eV off. The work and the dipole are unchecked. About a fifth of the library was added after this comparison: most of its magnets, ordered alloys and semimetals, every crystal of over 24 atoms, and those with Pr, Nd or a noble gas.", "properties": {"valence offset": {"bar": "missed, with a mean error in a change of 0.92 eV, against a bar of 0.35 and 1.76 for predicting no change", "least_change_taken_as_resolved": "0.95 eV"}, "conduction offset": {"bar": "missed, with a mean error in a change of 0.70 eV, against a bar of 0.35 and 1.42 for predicting no change", "least_change_taken_as_resolved": "0.95 eV"}}}, "known_limit": "Our DFT code often warns that a k-mesh, which is shifted off Γ, lacks the crystal's symmetry. For 107 bulk crystals with that warning, the HSE06 gaps were within 0.1 eV of VASP's. Its effect on the slabs is untested.", "warnings": ["Nothing tests how far the two crystals would react in time, or whether this interface could be grown. Other faces, endings or oxygen contents can give very different values."], "caution": "Some of these results are doubtful; see the notes after them.", "substrate": {"formula": "RbI", "space_group": "Fm-3m", "lattice_lengths_A": [7.315, 7.315, 7.315], "face": "(110)", "cells_in_the_ending": 1, "outer_planes_before_relaxing": "RbI, RbI at 2.6 Å", "on_the_relaxed_bare_face": "each element's outermost atom lies at a depth of 0.0 Å for I and 0.1 Å for Rb", "hse06_gap_eV": 4.61, "r2scan_rvv10_gap_without_spin_orbit_coupling_eV": 4.42, "spin_orbit_coupling_included": true, "bare_ionisation_energy_eV": 5.93, "bare_electron_affinity_eV": 1.33}, "film": {"formula": "AlF3", "space_group": "R-3c", "lattice_lengths_A": [4.795, 4.795, 12.48], "face": "(01-12)", "cells_in_the_ending": 1, "outer_planes_before_relaxing": "F, F₂ at 1.4 Å, Al₂ at 1.7 Å, F₂ at 2.1 Å (the cut goes through a plane of F₂, and leaves it partly filled, with F)", "on_the_relaxed_bare_face": "each element's outermost atom lies at a depth of 0.0 Å for F and 1.6 Å for Al", "note": "The lattice lengths are the unstrained crystal's, and the bare levels the strained film's.", "hse06_gap_eV": 10.75, "r2scan_rvv10_gap_without_spin_orbit_coupling_eV": 9.22, "spin_orbit_coupling_included": false, "bare_ionisation_energy_eV": 13.55, "bare_electron_affinity_eV": 2.81}, "fit": "3 cells of AlF₃(01-12) on 2 of RbI(110), with [01-1-1] along [1-10], in 75.7 Å² and 172 atoms; the film is strained by +3.5% and +1.7% in the plane and +0.1% along its normal", "values": {"valence_offset_eV": -5.53, "conduction_offset_eV": 0.61, "work_of_separation_J_per_m2": 0.45, "shortest_distance_across_A": 2.8, "interface_dipole_eV": 2.09, "alignment": "straddling (type I), with the lower conduction edge in RbI and the higher valence edge in RbI"}, "standard_errors": {}, "definitions": {"valence_offset_eV": "The film's valence edge less the substrate's.", "conduction_offset_eV": "The film's conduction edge less the substrate's.", "work_of_separation_J_per_m2": "The energy to part the interface into two relaxed slabs, with the film still strained.", "shortest_distance_across_A": "The shortest distance between an atom of the substrate and one of the film.", "interface_dipole_eV": "How far joining raises the film's levels against the substrate's, from where a common vacuum level puts them."}, "search": ["the learned potential PET-MAD, with D3's dispersion, relaxed 32 placings, and has a work of separation of 0.49 J/m² for this one", "RbI ends, before relaxing and in one cell of its face, in RbI, RbI at 2.6 Å", "AlF₃ ends, before relaxing and in one cell of its face, in F, F₂ at 1.4 Å, Al₂ at 1.7 Å, F₂ at 2.1 Å (the cut goes through a plane of F₂, and leaves it partly filled, with F)"], "other_endings": [], "bonding": "shortest distance across 2.80 Å (Al–I, the film's atom first); contacts within 1.17 times their covalent radii and 0.7 Å of both atoms' shortest: Al–I 2.6 per nm² at 2.80–2.98 Å, F–Rb 6.6 per nm² at 2.81–2.97 Å, Al–Rb 1.3 per nm² at 3.49 Å", "structure": {"cell_A": [[5.173, 0.0, 0.0], [0.0, 14.63, 0.0], [0.0, 0.0, 51.2]], "symbols": "Rb I Rb I Rb I Rb I Rb I Rb I Rb I Rb I Rb I Rb I Rb I Rb I Rb I Rb I F F F Al Al F F F F F F Al Al F F F F F F Al Al F F F F F F Al Al F F F F F F Al Al F F F F F F Al Al F F F F F F Al Al F F F F F F Al Al F F F F F F Al Al F F F F F F Al Al F F F F F F Al Al F F F F F F Al Al F F F F F F Al Al F F F F F F Al Al F F F F F F Al Al F F F F F F Al Al F F F F F F Al Al F F F F F F Al Al F F F", "substrate_atoms": 28, "positions_from_the_learned_potential_A": [[0.0, 7.32, 6.84], [0.0, 3.66, 6.77], [2.59, 3.66, 9.29], [2.58, 0.0, 9.28], [0.0, 0.0, 11.92], [5.17, 3.66, 11.92], [2.59, 3.66, 14.5], [2.59, 0.0, 14.5], [0.0, 0.0, 17.09], [0.0, 3.66, 17.09], [2.46, 3.67, 19.85], [2.79, 0.02, 19.65], [0.54, 0.12, 22.26], [4.91, 3.97, 22.47], [0.0, 0.0, 6.84], [0.0, 10.98, 6.77], [2.59, 10.98, 9.29], [2.58, 7.32, 9.28], [0.0, 7.32, 11.92], [5.17, 10.97, 11.92], [2.59, 10.97, 14.5], [2.59, 7.32, 14.5], [0.0, 7.32, 17.09], [0.0, 10.97, 17.09], [2.49, 10.93, 19.75], [2.54, 7.27, 19.52], [5.03, 7.31, 22.12], [4.99, 10.67, 22.23], [0.6, 4.37, 44.43], [1.77, 1.33, 43.0], [4.29, 1.13, 43.02], [0.55, 4.82, 42.83], [3.13, 2.34, 42.49], [4.46, 3.5, 42.41], [2.0, 3.71, 42.39], [3.1, 1.85, 40.83], [0.5, 0.32, 40.97], [4.15, 3.74, 39.48], [1.57, 3.38, 39.49], [3.03, 2.34, 39.12], [0.45, 4.79, 39.2], [1.93, 0.92, 38.84], [4.51, 1.32, 38.83], [0.36, 4.33, 37.43], [2.92, 2.8, 37.43], [1.35, 1.32, 36.0], [3.94, 0.93, 36.02], [0.24, 4.78, 35.7], [2.83, 2.34, 35.7], [4.31, 3.36, 35.38], [1.72, 3.75, 35.37], [2.74, 1.89, 33.97], [0.13, 0.36, 33.97], [3.73, 3.76, 32.54], [1.15, 3.37, 32.56], [2.62, 2.34, 32.24], [0.04, 4.78, 32.24], [1.52, 0.92, 31.92], [4.1, 1.32, 31.91], [5.12, 4.33, 30.5], [2.51, 2.8, 30.51], [1.02, 1.3, 29.14], [3.57, 0.96, 29.14], [5.05, 4.76, 28.75], [2.46, 2.34, 28.76], [3.91, 3.38, 28.45], [1.33, 3.7, 28.42], [2.44, 1.86, 26.96], [4.98, 0.56, 27.19], [3.52, 3.6, 25.44], [0.92, 3.3, 25.5], [2.36, 2.23, 25.15], [4.89, 14.53, 25.63], [1.16, 0.76, 25.05], [3.87, 1.11, 24.88], [2.25, 2.28, 23.46], [0.6, 9.25, 44.43], [1.77, 6.21, 43.0], [4.29, 6.01, 43.02], [0.55, 9.7, 42.83], [3.13, 7.22, 42.49], [4.46, 8.38, 42.41], [2.0, 8.58, 42.39], [3.1, 6.72, 40.83], [0.5, 5.2, 40.97], [4.15, 8.62, 39.48], [1.57, 8.25, 39.49], [3.03, 7.22, 39.12], [0.45, 9.66, 39.2], [1.93, 5.8, 38.84], [4.51, 6.19, 38.83], [0.36, 9.2, 37.43], [2.92, 7.67, 37.43], [1.35, 6.19, 36.0], [3.94, 5.81, 36.02], [0.24, 9.66, 35.7], [2.83, 7.22, 35.7], [4.31, 8.24, 35.38], [1.72, 8.63, 35.37], [2.74, 6.76, 33.97], [0.13, 5.24, 33.97], [3.73, 8.63, 32.54], [1.15, 8.24, 32.56], [2.62, 7.22, 32.24], [0.04, 9.66, 32.24], [1.52, 5.8, 31.92], [4.1, 6.19, 31.91], [5.12, 9.2, 30.5], [2.51, 7.67, 30.51], [1.04, 6.15, 28.97], [3.61, 5.85, 28.98], [5.05, 9.67, 28.78], [2.47, 7.24, 28.72], [3.91, 8.3, 28.45], [1.33, 8.62, 28.45], [2.41, 6.97, 26.88], [4.98, 5.11, 26.97], [3.57, 8.65, 25.26], [0.88, 8.34, 25.23], [2.38, 7.21, 25.07], [4.96, 4.69, 25.22], [1.2, 5.79, 24.94], [3.83, 6.07, 24.93], [2.38, 7.43, 23.37], [0.6, 14.12, 44.43], [1.77, 11.08, 43.0], [4.29, 10.88, 43.02], [0.55, 14.57, 42.83], [3.13, 12.1, 42.49], [4.46, 13.26, 42.41], [2.0, 13.46, 42.39], [3.1, 11.6, 40.83], [0.5, 10.07, 40.97], [4.15, 13.49, 39.48], [1.57, 13.13, 39.49], [3.03, 12.1, 39.12], [0.45, 14.54, 39.2], [1.93, 10.68, 38.84], [4.51, 11.07, 38.83], [0.36, 14.08, 37.43], [2.92, 12.55, 37.43], [1.35, 11.07, 36.0], [3.94, 10.68, 36.02], [0.24, 14.53, 35.7], [2.83, 12.1, 35.7], [4.31, 13.12, 35.38], [1.72, 13.51, 35.37], [2.74, 11.64, 33.97], [0.13, 10.11, 33.97], [3.73, 13.51, 32.54], [1.15, 13.12, 32.56], [2.62, 12.09, 32.24], [0.04, 14.53, 32.24], [1.52, 10.68, 31.92], [4.1, 11.07, 31.91], [5.12, 14.08, 30.5], [2.51, 12.55, 30.51], [1.01, 11.06, 29.07], [3.61, 10.75, 29.04], [5.04, 14.57, 28.86], [2.45, 12.13, 28.77], [3.91, 13.2, 28.45], [1.31, 13.52, 28.45], [2.36, 11.72, 27.03], [5.01, 10.04, 27.01], [3.44, 13.56, 25.81], [0.71, 13.1, 25.68], [2.33, 12.18, 25.27], [4.96, 9.79, 25.25], [1.26, 10.76, 25.01], [3.82, 11.15, 25.09], [2.29, 12.84, 23.7]], "relaxed_positions_A": [[0.0, 7.32, 6.84], [0.0, 3.66, 6.77], [2.59, 3.66, 9.29], [2.58, 0.0, 9.28], [0.0, 0.0, 11.92], [5.17, 3.66, 11.92], [2.59, 3.66, 14.5], [2.59, 0.0, 14.5], [0.0, 0.0, 17.09], [0.0, 3.66, 17.09], [2.47, 3.68, 19.82], [2.88, 0.0, 19.71], [0.57, 0.15, 22.25], [4.9, 3.93, 22.5], [0.0, 0.0, 6.84], [0.0, 10.98, 6.77], [2.59, 10.98, 9.29], [2.58, 7.32, 9.28], [0.0, 7.32, 11.92], [5.17, 10.97, 11.92], [2.59, 10.97, 14.5], [2.59, 7.32, 14.5], [0.0, 7.32, 17.09], [0.0, 10.97, 17.09], [2.48, 10.91, 19.76], [2.54, 7.27, 19.53], [5.05, 7.25, 22.1], [4.96, 10.59, 22.32], [0.58, 4.38, 44.42], [1.76, 1.34, 42.98], [4.28, 1.14, 43.01], [0.53, 4.83, 42.81], [3.11, 2.35, 42.48], [4.45, 3.51, 42.39], [1.99, 3.72, 42.37], [3.09, 1.86, 40.82], [0.49, 0.33, 40.96], [4.13, 3.75, 39.47], [1.55, 3.39, 39.47], [3.02, 2.35, 39.11], [0.43, 4.8, 39.19], [1.91, 0.93, 38.83], [4.5, 1.32, 38.82], [0.34, 4.33, 37.41], [2.9, 2.81, 37.41], [1.33, 1.33, 35.99], [3.92, 0.94, 36.01], [0.23, 4.79, 35.68], [2.81, 2.35, 35.68], [4.3, 3.37, 35.37], [1.7, 3.76, 35.36], [2.72, 1.9, 33.95], [0.11, 0.37, 33.95], [3.72, 3.77, 32.53], [1.13, 3.38, 32.54], [2.61, 2.35, 32.22], [0.02, 4.79, 32.22], [1.5, 0.93, 31.91], [4.09, 1.32, 31.9], [5.11, 4.33, 30.49], [2.49, 2.81, 30.49], [1.02, 1.31, 29.14], [3.57, 0.98, 29.15], [5.04, 4.77, 28.72], [2.45, 2.34, 28.74], [3.9, 3.39, 28.46], [1.31, 3.7, 28.43], [2.44, 1.87, 26.97], [4.97, 0.57, 27.19], [3.53, 3.59, 25.45], [0.93, 3.33, 25.5], [2.35, 2.25, 25.14], [4.89, 14.55, 25.62], [1.15, 0.78, 25.05], [3.86, 1.12, 24.89], [2.24, 2.28, 23.45], [0.58, 9.26, 44.42], [1.76, 6.22, 42.98], [4.28, 6.01, 43.01], [0.53, 9.7, 42.81], [3.11, 7.23, 42.48], [4.45, 8.39, 42.39], [1.99, 8.59, 42.37], [3.09, 6.73, 40.82], [0.49, 5.21, 40.96], [4.13, 8.63, 39.47], [1.55, 8.26, 39.47], [3.02, 7.23, 39.11], [0.43, 9.67, 39.19], [1.91, 5.81, 38.83], [4.5, 6.2, 38.82], [0.34, 9.21, 37.41], [2.9, 7.68, 37.41], [1.33, 6.2, 35.99], [3.92, 5.82, 36.01], [0.23, 9.67, 35.68], [2.81, 7.23, 35.68], [4.3, 8.25, 35.37], [1.7, 8.64, 35.36], [2.72, 6.77, 33.95], [0.11, 5.25, 33.95], [3.72, 8.64, 32.53], [1.13, 8.25, 32.54], [2.61, 7.23, 32.22], [0.02, 9.67, 32.22], [1.5, 5.81, 31.91], [4.09, 6.2, 31.9], [5.11, 9.21, 30.49], [2.49, 7.68, 30.49], [1.03, 6.15, 28.96], [3.61, 5.87, 28.96], [5.04, 9.67, 28.75], [2.45, 7.25, 28.69], [3.9, 8.31, 28.46], [1.31, 8.62, 28.45], [2.4, 6.97, 26.88], [4.97, 5.11, 26.96], [3.57, 8.64, 25.25], [0.89, 8.35, 25.2], [2.38, 7.22, 25.05], [4.96, 4.69, 25.19], [1.18, 5.81, 24.95], [3.82, 6.07, 24.94], [2.39, 7.42, 23.35], [0.58, 14.13, 44.42], [1.76, 11.09, 42.98], [4.28, 10.89, 43.01], [0.53, 14.58, 42.81], [3.11, 12.11, 42.48], [4.45, 13.26, 42.39], [1.99, 13.47, 42.37], [3.09, 11.61, 40.82], [0.49, 10.08, 40.96], [4.13, 13.5, 39.47], [1.55, 13.14, 39.47], [3.02, 12.11, 39.11], [0.43, 14.55, 39.19], [1.91, 10.69, 38.83], [4.5, 11.08, 38.82], [0.34, 14.09, 37.41], [2.9, 12.56, 37.41], [1.33, 11.08, 35.99], [3.92, 10.69, 36.01], [0.23, 14.54, 35.68], [2.81, 12.1, 35.68], [4.3, 13.13, 35.37], [1.7, 13.52, 35.36], [2.72, 11.65, 33.95], [0.11, 10.12, 33.95], [3.72, 13.52, 32.53], [1.13, 13.13, 32.54], [2.61, 12.1, 32.22], [0.02, 14.54, 32.22], [1.5, 10.69, 31.91], [4.09, 11.08, 31.9], [5.11, 14.09, 30.49], [2.49, 12.56, 30.49], [1.0, 11.06, 29.05], [3.6, 10.76, 29.03], [5.03, 14.59, 28.84], [2.44, 12.13, 28.75], [3.89, 13.22, 28.46], [1.29, 13.52, 28.45], [2.34, 11.73, 27.03], [5.01, 10.01, 26.98], [3.44, 13.57, 25.81], [0.71, 13.12, 25.68], [2.33, 12.2, 25.27], [4.96, 9.79, 25.19], [1.27, 10.78, 25.04], [3.81, 11.17, 25.12], [2.28, 12.86, 23.7]], "largest_force_eV_per_A": 0.072}, "notes_on_the_results": {"warnings": ["AlF₃'s bare levels, and so the dipole, are those of its partly filled plane, and may be far from a real surface's. So may the line-up, where the crystals hardly bond."]}, "run_times": ["structure search with the learned potential PET-MAD and D3 (172 atoms): 712 s on 16 vCPUs (AMD EPYC).", "r²SCAN+rVV10 potentials and edges of a bulk crystal in our DFT code, 2 runs (2 to 8 atoms): 3 to 9 s each on 16 vCPUs (AMD EPYC).", "HSE06 band edges of a bulk crystal in our DFT code, 2 runs (2 to 8 atoms): 5 to 10 s each on 16 vCPUs (AMD EPYC, Intel Xeon).", "r²SCAN+rVV10 relaxation of a slab in our DFT code, 3 runs (28 to 172 atoms): 23 to 664 s each on 16 vCPUs (AMD EPYC).", "r²SCAN+rVV10 single point of a slab in our DFT code, 3 runs (28 to 172 atoms): 46 to 209 s each on 16 vCPUs (AMD EPYC, Intel Xeon)."]}